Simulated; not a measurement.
{"formula": "La4Pd12Ge", "space_group": "Im-3m", "property": "Bader charges", "method": {"name": "r²SCAN, with Bader's analysis of the density", "program": "our DFT code", "known_error": "In our tests on over 100 crystals, our DFT code's and VASP's mean charges of an element differed by 0.01 e in the median, and by about 0.3 e at most, in perchlorates, where our DFT code's match a calculation with all the electrons."}, "notes": ["Sites are numbered by element in the order of the structure's list, and are given only where an element's atoms differ by 0.05 e or more.", "A Bader charge is not an oxidation state: in a salt it's usually smaller, and in an alloy it also counts how the atoms share the space.", "Our own script averages the atoms' charges, and gives any maximum of the density on a bond between two like atoms of a non-metal or metalloid to those atoms.", "Electrons between the atoms, as in an electride, count as an atom's unless the density has a maximum there."], "values": {"mean_charges_e": {"La": 1.55, "Pd": -0.53, "Ge": 0.14}, "charges_of_unlike_sites_e": {"Pd1": -0.49, "Pd2": -0.57}, "mean_basin_volumes_Å3": {"La": 19.1, "Pd": 18.9, "Ge": 15.0}}, "structure": {"cell": {"a": 8.606}, "sites": [["La", "8c", 0.25, 0.25, 0.25], ["Pd", "12d", 0.25, 0, 0.5], ["Pd", "12e", 0.2893, 0, 0], ["Ge", "2a", 0, 0, 0]], "relaxed_in": "r²SCAN", "starting_structure": "a guess, made by putting other elements into another crystal's structure, and relaxing or resizing it with learned potentials"}, "ground_state": {"method": "r²SCAN", "program": "our DFT code", "energy_above_hull_meV_per_atom": 0, "magnetic_order": "none"}, "run_times": {"this_property": ["Our DFT code, r²SCAN single point with Bader charges (17 atoms, 7×7×7 k-mesh): 38 s on 4 vCPUs (AMD EPYC)."]}}